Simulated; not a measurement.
{"formula": "Ru3Al2Si3", "space_group": "P-1", "property": "Seebeck coefficient against doping and temperature", "of": {"carriers": "holes"}, "method": {"name": "Boltzmann equation at a constant relaxation time, on r²SCAN's bands with spin–orbit coupling", "program": "The DFT code and BoltzTraP2 26.3.1", "known_error": "In our tests on 18 doped crystals with gaps under 1 eV in r²SCAN, it missed 76 measured coefficients by 24 μV/K in the median, and nine in ten by under 100."}, "notes": ["BoltzTraP2 interpolated the bands from 353 k-points that symmetry leaves distinct, and misses further points near the edges by about 3 meV.", "In an intermetallic compound of a transition metal, HSE06 can make the gap far too wide.", "The undoped values hang on the gap, and the coefficient above all on the assumption that electrons and holes have the same relaxation time.", "Each mass is that of one parabolic band with as many holes and the same conductivity or Seebeck coefficient. Those are of the holes alone, and count the undoped crystal's own among them.", "The values without an axis are for grains of all orientations side by side. In so low a symmetry the axes are the conductivity's principal ones, which are found anew at each doping and temperature.", "While one sign of carrier conducts, the coefficient depends on how the relaxation time changes with energy, and not on its length. The second set of values has scattering in proportion to the density of states, which in doped crystals missed measurements by more, nearly always falling short, and sometimes had the wrong sign.", "Doping only moves the Fermi level in the static crystal's bands, which is crude at 10²¹ per cm³. Phonon drag and polarons are left out, and whether the crystal can be so doped or so heated isn't calculated.", "The remaining notes are on the crystal's structure and ground state.", "In an intermetallic compound, boride, carbide or silicide of a transition metal, the gap in r²SCAN can be too wide as well as too narrow."], "caution": "Some of these results are doubtful; see the notes after them.", "values": {"net_doping_per_cm3": [1e+18, 1e+19, 1e+20, 1e+21], "seebeck_coefficient_microvolt_per_K": {"300 K": [294, 143, 78, 30], "600 K": [173, 211, 143, 59], "900 K": [161, 172, 183, 84]}, "seebeck_coefficient_with_scattering_by_density_of_states_microvolt_per_K": {"300 K": [241, 80, -8, -10], "600 K": [171, 133, 18, -13], "900 K": [119, 112, 57, -10]}, "seebeck_coefficient_by_axis_microvolt_per_K": {"best conducting": {"300 K": [287, 136, 64, 36], "600 K": [161, 192, 122, 69], "900 K": [151, 160, 162, 97]}, "second": {"300 K": [308, 154, 92, 29], "600 K": [177, 233, 168, 56], "900 K": [173, 192, 214, 78]}, "third": {"300 K": [306, 160, 98, 20], "600 K": [212, 243, 160, 40], "900 K": [169, 176, 184, 63]}}, "conductivity_over_relaxation_time_1e18_per_ohm_m_s": {"300 K": [0.14, 1.2, 8.0, 40], "600 K": [0.81, 1.3, 7.1, 37], "900 K": [2.8, 3.0, 6.5, 34]}, "conductivity_over_relaxation_time_by_axis_1e18_per_ohm_m_s": {"best conducting": {"300 K": [0.28, 2.3, 13, 51], "600 K": [1.4, 2.2, 11, 49], "900 K": [4.3, 4.6, 9.5, 46]}, "second": {"300 K": [0.089, 0.8, 6.5, 44], "600 K": [0.6, 0.95, 6.1, 41], "900 K": [2.5, 2.7, 6.1, 37]}, "third": {"300 K": [0.053, 0.47, 4.7, 24], "600 K": [0.39, 0.63, 4.2, 22], "900 K": [1.6, 1.8, 3.9, 19]}}, "undoped_seebeck_coefficient_microvolt_per_K": {"300 K": 173, "600 K": 162, "900 K": 160}, "undoped_seebeck_coefficient_with_scattering_by_density_of_states_microvolt_per_K": {"300 K": 336, "600 K": 175, "900 K": 120}, "undoped_seebeck_coefficient_by_axis_microvolt_per_K": {"best conducting": {"300 K": 140, "600 K": 151, "900 K": 150}, "second": {"300 K": 239, "600 K": 161, "900 K": 171}, "third": {"300 K": 259, "600 K": 204, "900 K": 168}}, "undoped_conductivity_over_relaxation_time_1e18_per_ohm_m_s": {"300 K": 0.04, "600 K": 0.77, "900 K": 2.8}, "undoped_conductivity_over_relaxation_time_by_axis_1e18_per_ohm_m_s": {"best conducting": {"300 K": 0.083, "600 K": 1.4, "900 K": 4.2}, "second": {"300 K": 0.023, "600 K": 0.57, "900 K": 2.4}, "third": {"300 K": 0.014, "600 K": 0.37, "900 K": 1.6}}, "undoped_carriers_of_each_sign_per_cm3": {"300 K": 2.2e+17, "600 K": 6.6e+18, "900 K": 3.5e+19}, "fermi_level_below_the_valence_band_top_eV": {"300 K": [-0.03, 0.05, 0.2, 0.43], "600 K": [-0.02, 0.02, 0.16, 0.41], "900 K": [0.01, 0.02, 0.12, 0.39]}, "conductivity_mass_in_electron_masses": {"300 K": [0.21, 0.23, 0.35, 0.71], "600 K": [0.29, 0.3, 0.4, 0.76], "900 K": [0.43, 0.43, 0.48, 0.83]}, "seebeck_mass_in_electron_masses": {"300 K": [0.24, 0.27, 0.58, 1.0], "600 K": [0.38, 0.4, 0.62, 1.0], "900 K": [0.6, 0.61, 0.7, 0.98]}, "highest_power_factor_over_relaxation_time_1e10_W_per_m_K2_s": {"300 K": 5.2, "600 K": 17, "900 K": 28}, "doping_at_that_power_factor_per_cm3": {"300 K": 2e+20, "600 K": 3e+20, "900 K": 4e+20}, "seebeck_coefficient_at_that_power_factor_microvolt_per_K": {"300 K": 66, "600 K": 104, "900 K": 127}, "with_a_coefficient_of_at_least_100_microvolt_per_K": {"highest_power_factor_over_relaxation_time_1e10_W_per_m_K2_s": {"300 K": 2.9}, "doping_at_that_power_factor_per_cm3": {"300 K": 3e+19}, "seebeck_coefficient_at_that_power_factor_microvolt_per_K": {"300 K": 100}}, "gap_of_these_bands_eV": 0.19}, "structure": {"cell": {"a": 4.756, "b": 6.635, "c": 7.817, "alpha": 102.7, "beta": 106.35, "gamma": 100.59}, "sites": [["Ru", "2i", 0.0399, 0.2886, 0.4217], ["Ru", "2i", 0.1372, 0.32, 0.0571], ["Ru", "2i", 0.3683, 0.0269, 0.2343], ["Al", "2i", 0.048, 0.643, 0.2681], ["Al", "2i", 0.4219, 0.6749, 0.0592], ["Si", "2i", 0.1891, 0.9771, 0.8884], ["Si", "2i", 0.2657, 0.0253, 0.5227], ["Si", "2i", 0.4589, 0.5848, 0.6484]], "relaxed_in": "r²SCAN", "starting_structure": "a guess, made by putting other elements into another crystal's structure, and relaxing or resizing it with learned potentials"}, "ground_state": {"method": "r²SCAN", "program": "dft", "energy_above_hull_meV_per_atom": 0, "magnetic_order": "none"}, "notes_on_the_results": {"notes": ["The undoped crystal's own electrons and holes change the coefficient by 10 μV/K or more up to 10¹⁸ per cm³ at 300 K, up to 10¹⁹ at 600 K and up to 10²⁰ at 900 K, and the second set's often at heavier doping and lower temperature too. Those values hang on the gap, and on giving electrons and holes the same relaxation time. HSE06 gives these bands a gap of 0.60 eV.", "The bands have a gap of 0.19 eV, against a gap of 0.19 eV without spin–orbit coupling.", "Within 0.3 eV of their top, the valence bands have maxima at the zone-boundary point k = (0, 0.5, 0) (one valley) and at a point near k = (−0.35, 0.33, 0.07) (2 valleys, 0.16 eV lower). Here k is in the reciprocal axes of the conventional cell. Valleys with a barrier of under 15 meV between them count as one.", "The highest power factor is sought among the dopings of 10¹⁷ to 10²¹ per cm³ that give the coefficient the carriers' own sign, and leave the Fermi level within 0.5 eV of the gap. At 300 K its coefficient is under 100 μV/K in size, so the carriers' own conduction of heat would leave a poor thermoelectric."]}, "run_times": {"this_property": ["r²SCAN+SOC single point with band energies, 3 runs (16 atoms, 96 k-points): from 29 s (bands at 189 k-points) to 58 s (bands at 96 k-points) on 16 vCPUs, summing to 2.2 min.", "BoltzTraP2, band interpolation and Boltzmann transport (16 atoms, 8 bands, 353 irreducible k-points): 9 s on 4 vCPUs (AMD EPYC).", "BoltzTraP2, band interpolation and search for valleys (16 atoms, 8 bands, 353 irreducible k-points): 6 s on 4 vCPUs (AMD EPYC).", "Together these used 36 vCPU-minutes."]}}